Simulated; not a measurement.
{"title": "Ordered monolayers of R–COOH (R = biphenyl-4-yl) on bare Ni(111)", "method": "Plane-wave PAW DFT in VASP 6.6.1, at 0 K with no vibrations. rev-vdW-DF2 relaxed the structures, and r²SCAN+rVV10, optB88-vdW and BEEF-vdW are single points on those. The three vdW-DFs use VASP's recommended PAW datasets at 500 eV, and r²SCAN+rVV10 harder ones at 600 eV. The single points have real-space projectors, a dipole correction and on a metal a finer mesh of k-points than the relaxations. Smearing is Gaussian, of 0.15 eV on a metal and otherwise 0.03, and energies are extrapolated to none. At each density, rigid molecules with extended chains were packed from random starts, the learned potential PET-MAD-S with D3 relaxed and varied the best of those, and DFT relaxed the lowest few. The free molecule is the lowest of up to four conformers, with its chain extended. The face is a ferromagnet, with collinear spins.", "known_errors": "This kind of calculation missed our marks against measured monolayers, each of which was compared at its measured density, or else at the one with the lowest energy per molecule. For 33 layers the change of work function was off by 0.5 to 0.6 eV (69 to 87%, by the functional), mostly too negative, which is about as poor as guessing one value. Only 8 of those were measured from a clean face, and there rev-vdW-DF2 was off by 0.4 eV (56%). The tilts of 22 were off by 23° (109%), mostly too large. The thicknesses of 13 were off by 18%, and the densities of 18 by 19%, both mostly too small. The energies are unchecked. A second, harder search of 55 random layers found a packing over 0.1 eV lower for 3 of them, by up to 0.3 eV (16%). It moved their changes of work function, which depend strongly on the packing, by about 0.14 eV (12%) on average, and by up to 1.6 eV. Finer k-points moved 16 layers' energies by at most 0.02 eV (0.3% on average). The layer is a perfect crystal with at most three molecules in its cell, on a flat face. So small a cell can space the heads unevenly, which overstates a layer's crowding. A real layer has disordered chains, domains and pinholes, and may rebuild the face, as thiolates do on Cu, Ag and Au by binding adatoms. The search started from the stated form of the head, with acidic protons free to move, so another form may be lower. No barrier to forming the layer, or to its falling apart, was calculated. The energies leave out the entropy that a gas loses on binding, and any solvent, so they don't by themselves say which density forms. ", "face": {"name": "bare Ni(111)", "made": "The slab was cut from the bulk crystal, with 4 atomic layers. The lowest 2 are held at the bulk's places. It keeps the lattice constants of r²SCAN+rVV10, and was relaxed again in each layer's own cell."}, "molecule": {"formula": "C₁₃H₁₀O₂", "smiles": "OC(=O)c1ccc(cc1)c1ccccc1", "R": "biphenyl-4-yl"}, "equation": "R–COOH → RCOO* + ½ H₂", "notation": "* marks what is on the face, and a negative energy is downhill from the clean face and the gas. A tilt is from the face's normal, and the thickness runs from the clean face's highest atom to each molecule's highest, both other than H, and is averaged over the cell's molecules. The change of work function is that of the vacuum level over the face, against that under the slab. The change of moment is the whole cell's spin less the clean slab's, and is uncertain by about 0.2 μB, a third of a thiolate's.", "layers": [{"molecules_per_nm²": 4.81, "area_per_molecule_Å²": 20.8, "molecules_in_the_cell": 2, "k_points": "5×8, and 4×6 in r²SCAN+rVV10", "energy_of_the_equation_per_molecule_eV": {"rev-vdW-DF2": -1.52, "r²SCAN+rVV10": -1.9, "optB88-vdW": -1.92, "BEEF-vdW": -1.04}, "energy_per_area_in_rev-vdW-DF2_eV_per_nm²": -7.3, "change_of_work_function_eV": {"rev-vdW-DF2": -1.77, "r²SCAN+rVV10": -1.69, "optB88-vdW": -1.72, "BEEF-vdW": -1.6}, "change_of_moment_per_molecule_μB": {"rev-vdW-DF2": 0.2, "r²SCAN+rVV10": -0.1, "optB88-vdW": 0.2, "BEEF-vdW": 0.2}, "work_function_of_the_clean_slab_eV": {"rev-vdW-DF2": 5.36, "r²SCAN+rVV10": 5.04, "optB88-vdW": 5.38, "BEEF-vdW": 5.28}, "tilt_of_each_tail_degrees": [2, 2], "thickness_Å": 11.2, "each_molecule's_bonds_to_the_face_Å": ["O–Ni 1.93, O–Ni 1.94", "O–Ni 1.93, O–Ni 1.94"], "packings_relaxed_with_the_potential": 80, "DFT's_other_packings_above_it_eV_per_molecule": [0.03, 0.05]}, {"molecules_per_nm²": 3.85, "area_per_molecule_Å²": 26.0, "molecules_in_the_cell": 2, "k_points": "4×10, and 3×7 in r²SCAN+rVV10", "energy_of_the_equation_per_molecule_eV": {"rev-vdW-DF2": -1.52, "r²SCAN+rVV10": -1.87, "optB88-vdW": -1.89, "BEEF-vdW": -1.17}, "energy_per_area_in_rev-vdW-DF2_eV_per_nm²": -5.8, "change_of_work_function_eV": {"rev-vdW-DF2": -1.52, "r²SCAN+rVV10": -1.47, "optB88-vdW": -1.46, "BEEF-vdW": -1.34}, "change_of_moment_per_molecule_μB": {"rev-vdW-DF2": 0.1, "r²SCAN+rVV10": 0.1, "optB88-vdW": 0.1, "BEEF-vdW": 0.1}, "work_function_of_the_clean_slab_eV": {"rev-vdW-DF2": 5.37, "r²SCAN+rVV10": 5.04, "optB88-vdW": 5.39, "BEEF-vdW": 5.28}, "tilt_of_each_tail_degrees": [29, 29], "thickness_Å": 10.1, "each_molecule's_bonds_to_the_face_Å": ["O–Ni 1.92, O–Ni 1.93", "O–Ni 1.92, O–Ni 1.93"], "packings_relaxed_with_the_potential": 78, "DFT's_other_packings_above_it_eV_per_molecule": [0.06, 0.07]}, {"molecules_per_nm²": 3.21, "area_per_molecule_Å²": 31.2, "molecules_in_the_cell": 1, "k_points": "7×9, and 5×6 in r²SCAN+rVV10", "energy_of_the_equation_per_molecule_eV": {"rev-vdW-DF2": -1.39, "r²SCAN+rVV10": -1.71, "optB88-vdW": -1.75, "BEEF-vdW": -1.07}, "energy_per_area_in_rev-vdW-DF2_eV_per_nm²": -4.5, "change_of_work_function_eV": {"rev-vdW-DF2": -1.28, "r²SCAN+rVV10": -1.23, "optB88-vdW": -1.24, "BEEF-vdW": -1.12}, "change_of_moment_per_molecule_μB": {"rev-vdW-DF2": 0.1, "r²SCAN+rVV10": 0.2, "optB88-vdW": 0.1, "BEEF-vdW": 0.1}, "work_function_of_the_clean_slab_eV": {"rev-vdW-DF2": 5.36, "r²SCAN+rVV10": 5.01, "optB88-vdW": 5.39, "BEEF-vdW": 5.27}, "tilt_of_each_tail_degrees": [43], "thickness_Å": 9.0, "each_molecule's_bonds_to_the_face_Å": ["O–Ni 1.93, O–Ni 1.94"], "packings_relaxed_with_the_potential": 77, "DFT's_other_packings_above_it_eV_per_molecule": [0.0, 0.06]}], "between_the_densities": {"molecules_per_nm²_with_the_lowest_energy_per_molecule": {"rev-vdW-DF2": 4.81, "r²SCAN+rVV10": 4.81, "optB88-vdW": 4.81, "BEEF-vdW": 3.85}, "one_density_is_within_0.05_eV_of_the_lowest_in_every_method": true, "energy_of_each_added_molecule_eV": {"from 3.21 to 3.85 per nm²": {"rev-vdW-DF2": -2.1, "r²SCAN+rVV10": -2.6, "optB88-vdW": -2.6, "BEEF-vdW": -1.7}, "from 3.85 to 4.81 per nm²": {"rev-vdW-DF2": -1.5, "r²SCAN+rVV10": -2.0, "optB88-vdW": -2.1, "BEEF-vdW": -0.5}}, "note": "An added molecule's energy is a small difference between two layers, which magnifies their errors several times."}, "structure_of_one_layer": {"molecules_per_nm²": 4.81, "cell_Å": [[-7.351, 4.244, 0.0], [-2.45, -4.244, 0.0], [0.0, 0.0, 36.0]], "atoms_Å": ["Ni -6.13 -0.71 1.00 held", "Ni -4.90 -1.41 3.00 held", "Ni -3.69 -2.12 5.00", "Ni -2.45 -2.82 6.94", "Ni -2.45 -2.83 1.00 held", "Ni -8.58 0.71 3.00 held", "Ni -7.36 0.01 5.00", "Ni -6.14 -0.71 6.94", "Ni -3.68 -0.71 1.00 held", "Ni -2.45 -1.41 3.00 held", "Ni -8.57 2.14 5.01", "Ni -7.35 1.43 6.97", "Ni -4.90 1.41 1.00 held", "Ni -3.68 0.71 3.00 held", "Ni -2.45 -0.02 5.06", "Ni -1.22 -0.70 7.13", "Ni -7.35 1.41 1.00 held", "Ni -6.13 0.71 3.00 held", "Ni -4.89 0.01 5.02", "Ni -3.70 -0.74 7.10", "Ni -1.23 -0.71 1.00 held", "Ni -7.35 2.83 3.00 held", "Ni -6.11 2.14 5.06", "Ni -4.90 1.41 7.13", "Ni -2.45 1.41 1.00 held", "Ni -1.23 0.71 3.00 held", "Ni -7.35 4.24 5.03", "Ni -8.56 -0.67 7.10", "Ni -6.13 3.54 1.00 held", "Ni -4.90 2.83 3.00 held", "Ni -3.69 2.11 5.01", "Ni -4.91 -2.84 6.97", "O -8.61 -0.30 9.01", "C -9.73 -0.39 9.62", "O -10.85 -0.63 9.05", "C -9.74 -0.22 11.09", "C -8.61 0.28 11.77", "C -8.63 0.40 13.16", "C -9.75 -0.01 13.90", "C -10.87 -0.49 13.21", "C -10.88 -0.58 11.82", "C -9.75 0.03 15.39", "C -9.93 1.24 16.08", "C -9.95 1.26 17.48", "C -9.79 0.07 18.20", "C -9.60 -1.13 17.52", "C -9.59 -1.15 16.13", "H -7.73 0.58 11.20", "H -7.75 0.79 13.67", "H -11.76 -0.81 13.77", "H -11.75 -0.96 11.29", "H -10.05 2.17 15.53", "H -10.10 2.21 18.00", "H -9.80 0.09 19.30", "H -9.48 -2.07 18.07", "H -9.46 -2.10 15.61", "O -4.04 -0.88 9.01", "C -4.52 0.14 9.62", "O -4.88 1.23 9.05", "C -4.67 0.07 11.09", "C -4.54 -1.15 11.78", "C -4.64 -1.19 13.17", "C -4.84 -0.01 13.90", "C -4.98 1.21 13.21", "C -4.91 1.25 11.82", "C -4.87 -0.02 15.39", "C -3.77 0.45 16.12", "C -3.79 0.46 17.52", "C -4.92 0.01 18.20", "C -6.03 -0.45 17.48", "C -6.00 -0.47 16.09", "H -4.36 -2.07 11.21", "H -4.54 -2.14 13.69", "H -5.14 2.13 13.76", "H -5.01 2.19 11.28", "H -2.88 0.82 15.60", "H -2.92 0.82 18.06", "H -4.94 0.02 19.30", "H -6.92 -0.80 18.00", "H -6.87 -0.83 15.54"]}, "run_times": ["rev-vdW-DF2 relaxation of a molecule in VASP, with the learned potential PET-MAD-S choosing the steps, 2 runs (25 atoms): 323 to 347 s each on 32 vCPUs (AMD EPYC).", "single points of a molecule in VASP, in rev-vdW-DF2, optB88-vdW, BEEF-vdW (25 atoms): 504 s on 32 vCPUs (AMD EPYC).", "single points of a molecule in VASP, in r²SCAN+rVV10 (25 atoms): 459 s on 32 vCPUs (AMD EPYC).", "rev-vdW-DF2 relaxation of a molecule in VASP, with the learned potential PET-MAD-S choosing the steps (2 atoms): 160 s on 8 vCPUs (AMD EPYC).", "single points of a molecule in VASP, in rev-vdW-DF2, optB88-vdW, BEEF-vdW (2 atoms): 206 s on 8 vCPUs (AMD EPYC).", "single points of a molecule in VASP, in r²SCAN+rVV10 (2 atoms): 183 s on 8 vCPUs (AMD EPYC).", "search over packings with the learned potential PET-MAD-S and D3, 2 runs (80 to 88 atoms): 429 to 501 s each on 32 vCPUs (AMD EPYC, Intel Xeon).", "rev-vdW-DF2 relaxation in VASP, with the learned potential PET-MAD-S choosing the steps, 6 runs (80 to 88 atoms): 2,380 to 12,769 s each on 32 vCPUs (AMD EPYC, Intel Xeon).", "rev-vdW-DF2 relaxation in VASP, with the learned potential PET-MAD-S choosing the steps, 12 runs (24 to 48 atoms): 1,140 to 28,675 s each on 16 vCPUs (AMD EPYC, Intel Xeon).", "single points in VASP, in rev-vdW-DF2, optB88-vdW, BEEF-vdW, with spin, 12 runs (24 to 88 atoms): 2,037 to 15,072 s each on 32 vCPUs (AMD EPYC).", "single points in VASP, in r²SCAN+rVV10, with spin, 6 runs (24 to 88 atoms): 5,745 to 22,530 s each on 32 vCPUs (AMD EPYC, Intel Xeon).", "search over packings with the learned potential PET-MAD-S and D3 (48 atoms): 256 s on 16 vCPUs (Intel Xeon)."]}